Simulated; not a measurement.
{"film": "amorphous In–Ga–Zn oxide (In:Ga:Zn = 5:1:6)", "defect": "an added H₂ molecule", "series": "H₂ molecules in amorphous In–Ga–Zn oxide (In:Ga:Zn = 5:1:6), from site to site", "method": "Plane-wave PAW DFT in our DFT code, at the one k-point (¼, ¼, ¼) and at the film's own fixed lattice. r²SCAN found the structures, with the middle of a smooth cutoff at 330 eV in the searches and then at 540 eV. HSE06, DD-PBE0 and HISS are single points at those structures, at 510 eV. DD-PBE0 has 1/ε∞ = 0.256 of exact exchange, by the film's calculated ε∞, and HISS is a double range-separated hybrid. An even number of electrons was relaxed without spin, and then tested for a lower magnetic state in r²SCAN, but in the hybrids only at saddles with a narrow gap. \"HSE06, relaxed\" is no single point, but has each structure converged again in HSE06. At each charge DFT relaxed starting structures about the site, and for a full shell that stayed there a learned potential proposed more. The lowest form at the site was taken, which needn't be the lowest in the cell. Where hops were searched, it then settled, step by step, into any lower minimum that it reaches with its electrons kept, either over less than 0.2 eV or, if that minimum is no hop away, by a way no higher than its lowest hop. Values are for the settled form unless they say otherwise. Only intact H₂ was searched, and a split pair may lie lower. Its turning is treated as a harmonic vibration, which is crude in a wide void. A hop moves an O or H by over 1.5 Å to another site, or changes what an H is bonded to. It keeps any trapped electrons at every minimum and saddle on its way, and in r²SCAN has a barrier back of at least 0.15 eV. Its barrier is r²SCAN's highest saddle over the start, with no zero-point energy or correction for images. Where it has several, those within 0.1 eV of that one were tested too, and some lower ones, as where its prefactor is large. Its rate adds the waiting time over any of them that lengthens the wait by a quarter or more in some method. An untested one may still be the slowest. A rate is along that one way, and counts no time in any minimum but the start. A hop's end may fall further. A single hop may be undone, so these aren't the activation energies of diffusion. Climbing-image nudged elastic bands (NEBs) ran towards the likeliest neighbouring minima. A saddle was sought at each hump, and any that converged was relaxed down both sides, until saddles, or NEBs with no hump, joined the two ends, or a few rounds had run. The lowest hops found are given, with each sort of end in turn. Rates are from harmonic transition-state theory with quantum modes and no thermal expansion, times Skodje and Truhlar's tunnelling factor for a parabolic barrier. A prefactor is one saddle's rate divided by exp(−barrier/kT), so it includes the zero-point energy, which the barrier leaves out. Every method's rate has r²SCAN's prefactor, in which any other mode within 15 cm⁻¹ of zero counts as 15. The modes are the whole cell's, at the lower cutoff. Structures and charges are r²SCAN's. In, Ga and Zn count as bonded to O within 2.65, 2.35 and 2.5 Å, and to H within 2.45, 2.2 and 2.25. A bond to O is broken or made if it passes that by 0.15 Å on both sides. Coordinates are in Å from the O, the vacant site, the H or the middle of two H.", "film's_making": "The film is modelled by 7 cubic, periodic and stoichiometric cells of 162 atoms, with no surface and no hydrogen of their own. A learned potential cooled each from a melt, at 10 K/ps from 1,900 to 700 K, at no pressure. 1 more of this film's cells was dropped for beginning to crystallise. r²SCAN relaxed the cells to zero pressure, though a cube keeps a shear stress of about 1 GPa, and aged them: it put a vacancy (neutral, and +2) or a proton at each O, or a hydride beside each metal atom, relaxed, undid that and relaxed again, and kept any form that was over 0.04 eV lower with no O–O or metal–metal bond. A wider search can still find lower ones. A sputtered or ALD film isn't made so, and its structure may differ.", "known_errors": "At 34 sites r²SCAN's search was repeated with twice the effort and another seed. Of their 50 lowest barriers, 37 stayed within 0.05 eV. The rest moved by a median of 24%, and three several-fold, mostly as the defect began in another form. At the full cutoff and with opposite finite differences, 12 hops' r²SCAN prefactors moved by 0.08 of a decade (root mean square; 20%), but the harmonic approximation itself wasn't tested. Converged again in cells eight times as large, in r²SCAN at the lower cutoff, 61 barriers moved by 0.10 eV (root mean square; 12% of their mean), and most where the defect rearranges the film widely. Nine more had saddles whose filled level lay over r²SCAN's conduction edge or within 0.3 eV of it, and at least four of those ionised. Even with their electrons kept at the defect, the nine fell by 25% on average (17% in HSE06 at those structures), and two by over 75%. At the same structures, 31 r²SCAN barriers differed in VASP by 0.05 eV (root mean square; 6%). Against the RPA at the same structures, 36 barriers of defects with H were on average 12% lower in r²SCAN, and 7 to 8% in HSE06 and DD-PBE0, while HISS's scattered by 12%. For 24 of bare vacancies, the root mean square difference was 5% in HSE06 and DD-PBE0, 10% in r²SCAN and 14% in HISS.", "lab_check": "We found no measured barrier or rate that is known to be this defect's, so these values are unchecked. Models of films' anneals and transistors' drift that were built on like calculations have missed their tests against measurements.", "cell": {"atoms": "In30 Ga6 Zn36 O90", "side_Å": 12.76, "film's_density_g/cm³": 6.14}, "site": "cell 2, site 90, an O that was chosen beside its cell's widest void", "charges": [{"charge": "0", "start": {"hydrogen_is": "H₂", "hydrogen": [{"nearest_O_Å": 2.269, "other_H_Å": 0.754, "Bader_charge_e": 0.0}, {"nearest_O_Å": 2.44, "other_H_Å": 0.754, "Bader_charge_e": -0.02}]}, "search": "33 relaxations at neighbouring places, 21 NEBs and 23 saddles", "hops": [{"hop": "from H₂ to one H on metal and a hydroxyl", "saddles_on_the_way": 1, "H_moves_Å": [1.29, 1.0], "film's_change": {"furthest_move": "Zn by 0.39 Å", "bonds_broken": "1 Zn–O"}, "saddle": {"its_unstable_mode_moves_most": "H", "hydrogen": [{"nearest_O_Å": 1.316, "next_O_Å": 2.75, "between_those_O_Å": 2.95, "nearest_O's_metals": "Zn at 2.08 Å (4 O), In at 2.13 Å (5 O), In at 2.24 Å (5 O)", "its_metals": "Zn at 2.08 Å (4 O)", "other_H_Å": 0.939, "Bader_charge_e": 0.35}, {"nearest_O_Å": 2.248, "its_metals": "Zn at 1.82 Å (4 O)", "other_H_Å": 0.939, "Bader_charge_e": -0.36}], "atoms_within_3.5_Å_of_the_moving_H_xyz": "H 0.00 0.00 0.00; H -0.83 0.26 -0.34; O 1.24 -0.19 0.40; Zn -0.31 1.99 -0.54; Zn 1.72 0.14 -1.60; In 0.88 0.51 2.49; O 0.10 2.28 1.55; In 1.73 -2.23 0.75; O 0.98 1.83 -2.06; O 0.11 -3.13 -0.18; O 1.41 -1.65 -2.29; Ga -0.14 -2.60 -1.91; O -1.73 -1.52 2.32; O -3.14 0.83 0.95", "imaginary_wavenumber_cm⁻¹": 759}, "end": {"hydrogen_is": "one H on metal and a hydroxyl", "hydrogen": [{"nearest_O_Å": 1.004, "next_O_Å": 2.91, "between_those_O_Å": 3.06, "nearest_O's_metals": "In at 2.16 Å (5 O), Zn at 2.23 Å (4 O), In at 2.35 Å (5 O)", "other_H_Å": 1.395, "Bader_charge_e": 0.55}, {"nearest_O_Å": 2.382, "its_metals": "Zn at 1.61 Å (3 O)", "other_H_Å": 1.395, "Bader_charge_e": -0.43}]}, "end_over_the_start_eV": {"r²SCAN": 0.12, "HSE06": 0.07, "DD-PBE0": 0.07, "HISS": 0.07, "HSE06, relaxed": 0.07}, "barrier_eV": {"r²SCAN": 0.35, "HSE06": 0.38, "DD-PBE0": 0.38, "HISS": 0.48, "HSE06, relaxed": 0.38}, "barrier's_range_across_methods": {"eV": 0.13, "percent_of_their_mean": 32}, "zero-point_change_eV": -0.04, "rates": {"100 °C": {"prefactor_THz": 9.7, "log10_of_the_rate_per_second": {"r²SCAN": 8.3, "HSE06": 7.9, "DD-PBE0": 7.8, "HISS": 6.6, "HSE06, relaxed": 7.9}, "range_in_decades": 1.7, "H's_rate_over_D's": 2.6}, "250 °C": {"prefactor_THz": 4.8, "log10_of_the_rate_per_second": {"r²SCAN": 9.3, "HSE06": 9.1, "DD-PBE0": 9.0, "HISS": 8.1, "HSE06, relaxed": 9.1}, "range_in_decades": 1.2, "H's_rate_over_D's": 2.3}, "400 °C": {"prefactor_THz": 3.2, "log10_of_the_rate_per_second": {"r²SCAN": 9.9, "HSE06": 9.7, "DD-PBE0": 9.6, "HISS": 8.9, "HSE06, relaxed": 9.7}, "range_in_decades": 0.9, "H's_rate_over_D's": 2.0}}}, {"hop": "from H₂ to one H on metal and a hydroxyl", "saddles_on_the_way": 1, "H_moves_Å": [1.0, 0.76], "film's_change": {"furthest_move": "Zn by 0.77 Å", "move_over_0.5_Å": "1 Zn and 2 O", "bonds_broken": "3 Zn–O", "bonds_made": "2 Zn–O"}, "saddle": {"its_unstable_mode_moves_most": "H", "hydrogen": [{"nearest_O_Å": 1.271, "next_O_Å": 2.73, "between_those_O_Å": 3.09, "nearest_O's_metals": "Zn at 2.07 Å (4 O), In at 2.17 Å (5 O), In at 2.25 Å (5 O)", "other_H_Å": 0.969, "Bader_charge_e": 0.38}, {"nearest_O_Å": 2.236, "its_metals": "In at 2.15 Å (5 O)", "other_H_Å": 0.969, "Bader_charge_e": -0.42}], "atoms_within_3.5_Å_of_the_moving_H_xyz": "H 0.00 0.00 0.00; H -0.90 -0.13 -0.33; O 1.21 0.23 0.31; Zn 1.92 0.57 -1.60; Zn 0.04 2.52 -0.53; O 0.37 -2.70 -0.20; In 1.96 -1.77 0.70; Ga 0.05 -2.12 -1.91; In -2.63 -0.87 0.70; In 1.15 0.98 2.43; O -1.39 -1.06 2.35; O 1.62 -1.21 -2.33; O 0.36 2.74 1.46; O -2.85 1.30 0.92; O 1.20 2.25 -2.07; O -1.17 -1.32 -3.00; O 2.01 -0.99 2.67", "imaginary_wavenumber_cm⁻¹": 757}, "end": {"hydrogen_is": "one H on metal and a hydroxyl", "hydrogen": [{"nearest_O_Å": 0.989, "next_O_Å": 2.69, "between_those_O_Å": 3.12, "nearest_O's_metals": "Zn at 2.22 Å (4 O), In at 2.26 Å (5 O), In at 2.30 Å (5 O)", "other_H_Å": 1.573, "Bader_charge_e": 0.56}, {"nearest_O_Å": 2.521, "its_metals": "Ga at 1.74 Å (4 O), In at 2.42 Å (5 O)", "other_H_Å": 1.573, "Bader_charge_e": -0.51}]}, "end_over_the_start_eV": {"r²SCAN": 0.19, "HSE06": 0.22, "DD-PBE0": 0.23, "HISS": 0.4, "HSE06, relaxed": 0.21}, "barrier_eV": {"r²SCAN": 0.46, "HSE06": 0.51, "DD-PBE0": 0.52, "HISS": 0.62, "HSE06, relaxed": 0.51}, "barrier's_range_across_methods": {"eV": 0.17, "percent_of_their_mean": 32}, "zero-point_change_eV": -0.08, "rates": {"100 °C": {"prefactor_THz": 140.0, "log10_of_the_rate_per_second": {"r²SCAN": 8.0, "HSE06": 7.3, "DD-PBE0": 7.1, "HISS": 5.7, "HSE06, relaxed": 7.3}, "range_in_decades": 2.3, "H's_rate_over_D's": 3.2}, "250 °C": {"prefactor_THz": 53.0, "log10_of_the_rate_per_second": {"r²SCAN": 9.3, "HSE06": 8.8, "DD-PBE0": 8.7, "HISS": 7.7, "HSE06, relaxed": 8.8}, "range_in_decades": 1.6, "H's_rate_over_D's": 2.5}, "400 °C": {"prefactor_THz": 32.0, "log10_of_the_rate_per_second": {"r²SCAN": 10.1, "HSE06": 9.7, "DD-PBE0": 9.6, "HISS": 8.8, "HSE06, relaxed": 9.7}, "range_in_decades": 1.3, "H's_rate_over_D's": 2.2}}}, {"hop": "H₂ moves to another place", "saddles_on_the_way": 1, "H_moves_Å": [5.49, 5.0], "film's_change": {"furthest_move": "Zn by 0.32 Å", "bonds_broken": "1 Zn–O"}, "saddle": {"its_unstable_mode_moves_most": "H", "hydrogen": [{"nearest_O_Å": 2.32, "its_metals": "In at 2.38 Å (6 O)", "other_H_Å": 0.748, "Bader_charge_e": -0.05}, {"nearest_O_Å": 2.079, "other_H_Å": 0.748, "Bader_charge_e": 0.04}], "atoms_within_3.5_Å_of_the_moving_H_xyz": "H 0.00 0.00 0.00; H -0.56 0.43 0.23; O 1.12 -1.37 1.10; Zn 1.40 0.47 1.83; O -1.69 -1.69 0.27; In 0.53 2.23 -0.87; O 2.06 0.80 -1.20; O 0.80 2.23 1.28; In -2.09 -0.46 -1.65; O -1.62 1.65 -1.43; Ga -0.43 -2.37 1.39; O -0.19 -0.30 -2.95", "imaginary_wavenumber_cm⁻¹": 153}, "end": {"hydrogen_is": "H₂", "hydrogen": [{"nearest_O_Å": 2.234, "its_metals": "Zn at 2.17 Å (3 O)", "other_H_Å": 0.757, "Bader_charge_e": -0.03}, {"nearest_O_Å": 2.297, "other_H_Å": 0.757, "Bader_charge_e": 0.03}]}, "end_over_the_start_eV": {"r²SCAN": 0.13, "HSE06": 0.12, "DD-PBE0": 0.12, "HISS": 0.09, "HSE06, relaxed": 0.12}, "barrier_eV": {"r²SCAN": 0.62, "HSE06": 0.65, "DD-PBE0": 0.65, "HISS": 0.69, "HSE06, relaxed": 0.64}, "barrier's_range_across_methods": {"eV": 0.07, "percent_of_their_mean": 11}, "zero-point_change_eV": 0.02, "rates": {"100 °C": {"prefactor_THz": 5.7, "log10_of_the_rate_per_second": {"r²SCAN": 4.4, "HSE06": 4.0, "DD-PBE0": 4.0, "HISS": 3.5, "HSE06, relaxed": 4.1}, "range_in_decades": 1.0, "H's_rate_over_D's": 1.0}, "250 °C": {"prefactor_THz": 6.7, "log10_of_the_rate_per_second": {"r²SCAN": 6.9, "HSE06": 6.6, "DD-PBE0": 6.6, "HISS": 6.2, "HSE06, relaxed": 6.7}, "range_in_decades": 0.7, "H's_rate_over_D's": 1.1}, "400 °C": {"prefactor_THz": 7.3, "log10_of_the_rate_per_second": {"r²SCAN": 8.2, "HSE06": 8.0, "DD-PBE0": 8.0, "HISS": 7.7, "HSE06, relaxed": 8.1}, "range_in_decades": 0.5, "H's_rate_over_D's": 1.2}}}]}], "note_on_the_runs": "A run of rough relaxations has up to four, with the time of all and the steps of the longest.", "run_times": ["rough r²SCAN relaxations of a search, in our DFT code, 9 runs (164 atoms): 109 to 583 s each on 8 vCPUs (AMD EPYC).", "rough r²SCAN bands, with their saddles and descents, in our DFT code, 21 runs (164 atoms): 162 to 2,972 s each on 8 vCPUs (AMD EPYC, Intel Xeon).", "r²SCAN saddle search and single point, in our DFT code, 3 runs (164 atoms): 247 to 321 s each on 8 vCPUs (AMD EPYC).", "single points in HSE06, DD-PBE0, HISS, with the search for lower states, in our DFT code, 6 runs (164 atoms): 36 to 48 s each on one H200.", "HSE06 saddle search and single point, in our DFT code, 3 runs (164 atoms): 27 to 32 s each on one H200.", "r²SCAN relaxation and single point, in our DFT code, 3 runs (164 atoms): 217 to 330 s each on 8 vCPUs (AMD EPYC).", "HSE06 relaxation and single point, in our DFT code, 3 runs (164 atoms): 20 to 24 s each on one H200.", "the whole cell's rough r²SCAN force constants, by finite differences, in our DFT code, 4 runs (164 atoms): 169 to 237 s each on one H200."]}